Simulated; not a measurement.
{"series": "Wet etching by H₂O₂ with F⁻, as an oxidant, with 3 further water molecules: MH₂ with two M′H₃ groups, one of which leaves", "what_changes": "the elements M and M′", "about": "These values are gathered from the members' own records, and the series may have further members that aren't given here. A pair of members is compared in the methods that have both. The methods disagree on it if two put it in opposite orders, each by more than any stated margin, and it's otherwise too close to tell if one is within that margin. Signs are counted likewise. A percentage is null where the mean size is within the margin. Agreement between methods doesn't show that they're right.", "quantities": [{"quantity": "the free-energy barrier at 25 °C, in kJ/mol, as the largest rise from the separate reactants, their complex or an intermediate", "methods_and_checks": ["Each cluster is a free molecule, whose name gives the bond that breaks after a dash, or as atoms 1 and 2 of its SMILES, and one step's rate isn't a film's etch rate. The functionals' values are def2-TZVPD single points by PySCF 2.15.1, in SMD water unless another continuum is named, on B3LYP-D4's structures, which a learned potential proposed, and with B3LYP-D4's vibrations. Any CCSD(T) is Psi4 1.11's DLPNO, with MP2's correction to the basis limit and ωB97M-V's solvation. The separate reactants are the cluster alone, and the etchant with its waters, each at 1 mol/L but for water, which is pure. Every method's barrier is along the path whose top is the lowest found by ωB97M-V, though it may start from a minimum beside that path, and every method's highest free energy is on that same path, which needn't be the lowest by the other methods. These calculations missed their check against measurements. ωB97M-V's barriers are 13 kJ/mol (17%) off on average for molecules in water, and order 49 of 53 clearly different pairs rightly, but its differences are about as far off as the measured ones are large. Against films' etch rates it's 27 kJ/mol (30%) off for Si, Ge and their compounds, and 44 (54%) too low for metals' oxides. It orders only 24 of 35 clear pairs of films rightly, and wrongly makes nitride faster than silica in dilute HF, and Ge slower than Si in H₂O₂.", "In our oxidations by peroxides, ωB97M-V is on average 14 kJ/mol (about 12% of the barrier) above CCSD(T) at 100 highest saddles whose O–O is over 1.7 Å, by up to 49, but on average level with it at 292 shorter ones. So a barrier with a long O–O is probably too high, and its choice between two mechanisms with unlike O–O lengths is unreliable.", "The products' complex is the lowest oxidised form that was found, which may lie further steps beyond the last saddle.", "The etchant's parts start together, and the cost of bringing them together from a dilute bath is left out."], "members": [{"member": "SiH₂(SiH₃)–SiH₃", "note": "Oxidation in several steps. Its zero leaves out the coming together of F⁻ and H₂O₂ from a dilute bath, whose free energy is −6 kJ/mol by ωB97M-V at 1 mol/L, from three waters round each.", "ωB97M-V": 122.8, "PBE0-D3(BJ)": 107.3, "r²SCAN-D4": 78.8, "LC-ωPBE-D3(BJ)": 149.6, "CCSD(T)": 116.9, "ωB97M-V in C-PCM": 108.9}, {"member": "SiH₂(GeH₃)–GeH₃", "note": "Oxidation in several steps. Its zero leaves out the coming together of F⁻ and H₂O₂ from a dilute bath, whose free energy is −6 kJ/mol by ωB97M-V at 1 mol/L, from three waters round each.", "ωB97M-V": 124.3, "PBE0-D3(BJ)": 108.8, "r²SCAN-D4": 82.5, "LC-ωPBE-D3(BJ)": 149.0, "ωB97M-V in C-PCM": 107.1}, {"member": "GeH₂(SiH₃)–SiH₃", "note": "Oxidation in several steps. Its zero leaves out the coming together of F⁻ and H₂O₂ from a dilute bath, whose free energy is −6 kJ/mol by ωB97M-V at 1 mol/L, from three waters round each.", "ωB97M-V": 112.1, "PBE0-D3(BJ)": 112.2, "r²SCAN-D4": 82.3, "LC-ωPBE-D3(BJ)": 156.1, "ωB97M-V in C-PCM": 102.4}, {"member": "GeH₂(GeH₃)–GeH₃", "note": "Oxidation in one step. Its zero leaves out the coming together of F⁻ and H₂O₂ from a dilute bath, whose free energy is −6 kJ/mol by ωB97M-V at 1 mol/L, from three waters round each. Its record lists a doubt.", "ωB97M-V": 184.3, "PBE0-D3(BJ)": 170.2, "LC-ωPBE-D3(BJ)": 211.4, "ωB97M-V in C-PCM": 171.6}]}, {"quantity": "the path's highest free energy above the separate reactants at 25 °C, in kJ/mol", "methods_and_checks": ["Each cluster is a free molecule, whose name gives the bond that breaks after a dash, or as atoms 1 and 2 of its SMILES, and one step's rate isn't a film's etch rate. The functionals' values are def2-TZVPD single points by PySCF 2.15.1, in SMD water unless another continuum is named, on B3LYP-D4's structures, which a learned potential proposed, and with B3LYP-D4's vibrations. Any CCSD(T) is Psi4 1.11's DLPNO, with MP2's correction to the basis limit and ωB97M-V's solvation. The separate reactants are the cluster alone, and the etchant with its waters, each at 1 mol/L but for water, which is pure. Every method's barrier is along the path whose top is the lowest found by ωB97M-V, though it may start from a minimum beside that path, and every method's highest free energy is on that same path, which needn't be the lowest by the other methods. These calculations missed their check against measurements. ωB97M-V's barriers are 13 kJ/mol (17%) off on average for molecules in water, and order 49 of 53 clearly different pairs rightly, but its differences are about as far off as the measured ones are large. Against films' etch rates it's 27 kJ/mol (30%) off for Si, Ge and their compounds, and 44 (54%) too low for metals' oxides. It orders only 24 of 35 clear pairs of films rightly, and wrongly makes nitride faster than silica in dilute HF, and Ge slower than Si in H₂O₂.", "In our oxidations by peroxides, ωB97M-V is on average 14 kJ/mol (about 12% of the barrier) above CCSD(T) at 100 highest saddles whose O–O is over 1.7 Å, by up to 49, but on average level with it at 292 shorter ones. So a barrier with a long O–O is probably too high, and its choice between two mechanisms with unlike O–O lengths is unreliable.", "The products' complex is the lowest oxidised form that was found, which may lie further steps beyond the last saddle.", "The etchant's parts start together, and the cost of bringing them together from a dilute bath is left out."], "members": [{"member": "SiH₂(SiH₃)–SiH₃", "ωB97M-V": 122.8, "PBE0-D3(BJ)": 107.3, "r²SCAN-D4": 78.8, "LC-ωPBE-D3(BJ)": 149.6, "CCSD(T)": 116.9, "ωB97M-V in C-PCM": 108.9}, {"member": "SiH₂(GeH₃)–GeH₃", "ωB97M-V": 124.3, "PBE0-D3(BJ)": 108.8, "r²SCAN-D4": 82.5, "LC-ωPBE-D3(BJ)": 149.0, "ωB97M-V in C-PCM": 107.1}, {"member": "GeH₂(SiH₃)–SiH₃", "ωB97M-V": 112.1, "PBE0-D3(BJ)": 112.2, "r²SCAN-D4": 82.3, "LC-ωPBE-D3(BJ)": 156.1, "ωB97M-V in C-PCM": 102.4}, {"member": "GeH₂(GeH₃)–GeH₃", "ωB97M-V": 184.3, "PBE0-D3(BJ)": 170.2, "LC-ωPBE-D3(BJ)": 211.4, "ωB97M-V in C-PCM": 171.6}]}]}